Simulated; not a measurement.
{"material": "I-43d Y₂C₃(100) on Pnma CaZrO₃(010)", "family": "metals on semiconductors and insulators", "design": {"substrate": "CaZrO3", "film": "Y2C3", "fit": 1}, "method": "One abrupt interface between two stoichiometric slabs in vacuum, at 0 K, with the film strained to the substrate. Indices are on the axes of each space group's standard setting. Each crystal was relaxed beforehand in r²SCAN+rVV10 in VASP. The learned potential PET-MAD ranked its faces and endings, and with D3 chose the arrangement, and but for magnetic metals and some other magnets set the film's thinning and inner displacements and each slab's far face, which DFT holds as they are. r²SCAN+rVV10 in our DFT code (PAW, 480 eV, dipole correction) relaxed up to 6 Å on each side of the interface, and the same atoms of each slab alone, for up to three pairs of endings. The values are those of the pair with the highest work of separation less the cost of its two cuts, which is the potential's less what the bare slabs gain in DFT. Band edges are those of the unstrained bulk crystals in HSE06, plus any spin–orbit shift from r²SCAN in VASP, lined up by the atoms' potentials in each slab's middle, and followed to the interface along any field there.", "check_against_measurements": {"summary": "The barriers were compared with published measurements on 249 pairs, whatever face was measured and with a pair's two barriers related by its measured gap, and were 0.45 eV off for electrons and 0.53 for holes (root mean square), with the largest misses on wide gaps. Their differences between two substrates under one metal beat predicting none, though for electrons only narrowly without the gaps of over 5 eV, but those between two metals on one substrate didn't: they were 0.44 eV off against 0.38, though 70% of those measured at 0.2 eV or more had the right sign. The works were compared with those of 62 pairs, mostly from liquid drops on ceramics or glass and then raised by 28% (the median by which the solid metals' calculated surface energies exceed their liquids' measured surface tensions), and were 0.76 J/m² too high on average, most of all on nitrides, SiC and diamond, and their differences were worse than predicting none (1.04 against 0.54 J/m²). The dipole is unchecked. Where two metals' barriers were calculated to differ by 0.65 eV or more, the measured difference was typically a third of that, so a ranking of metals is the calculation's, and may not hold in real contacts. The 25 electron barriers that were calculated at 0.6 eV or less, with 1.5 eV or more for holes, were 0.5 eV too low on average. About a fifth of the library was added after this comparison: most of its magnets, ordered alloys and semimetals, every crystal of over 24 atoms, and those with Pr, Nd or a noble gas. Eleven electron barriers with those metals, seven of them Cr's, were then 0.77 eV off, or 0.43 without Cr on BN, which was 2.2 eV too low. Three more were stopped unfinished.", "properties": {"electron barrier": {"bar": "missed, with an error in a change of substrate of 0.63 eV, against a bar of 0.40 and 1.31 for predicting no change", "least_change_taken_as_resolved": "0.65 eV"}, "hole barrier": {"bar": "missed, with an error in a change of substrate of 0.80 eV, against a bar of 0.40 and 1.71 for predicting no change", "least_change_taken_as_resolved": "0.8 eV"}}, "failed": {"a barrier's change between two metals on one substrate": "an error of 0.44 eV, against a bar of 0.40 and 0.38 for predicting no change", "work of separation": "an error in a change of 1.04 J/m², against a bar of 0.45 and 0.54 for predicting no change"}}, "known_limit": "Against measurements of liquid metals on crystals with a gap, this method's works of separation did worse than predicting no change. They are those of ideal, clean faces, and can be many times the measured ones, above all on diamond, SiC and nitrides.", "warnings": ["Nothing tests how far the two crystals would react in time, or whether this interface could be grown. Other faces, endings or oxygen contents can give very different values."], "caution": "Some of these results are doubtful; see the notes after them.", "substrate": {"formula": "CaZrO3", "space_group": "Pnma", "lattice_lengths_A": [5.766, 7.999, 5.572], "face": "(010)", "cells_in_the_ending": 1, "outer_planes_before_relaxing": "O₂, Zr₂ at 0.5 Å, O₂ at 0.9 Å, Ca₂O₂ at 2.5 Å", "on_the_relaxed_bare_face": "each element's outermost atom lies at a depth of 0.0 Å for O, 0.4 Å for Zr and 2.2 Å for Ca", "hse06_gap_eV": 5.63, "r2scan_rvv10_gap_without_spin_orbit_coupling_eV": 4.57, "spin_orbit_coupling_included": true, "bare_ionisation_energy_eV": 7.03, "bare_electron_affinity_eV": 1.4}, "film": {"formula": "Y2C3", "space_group": "I-43d", "lattice_lengths_A": [8.221, 8.221, 8.221], "face": "(100)", "cells_in_the_ending": 1, "outer_planes_before_relaxing": "Y₂C, Y₂C at 1.3 Å, C₄ at 1.7 Å, Y₂C at 2.1 Å", "on_the_relaxed_bare_face": "each element's outermost atom lies at a depth of 0.0 Å for Y and 0.5 Å for C", "note": "The lattice lengths are the unstrained crystal's, and the bare levels the strained film's.", "bare_work_function_eV": 3.01}, "fit": "1 cell of Y₂C₃(100) on 2 of CaZrO₃(010), with [010] along [101], in 64.3 Å² and 160 atoms; the film is strained by −0.8% and −4.1% in the plane and +2.2% along its normal", "values": {"electron_barrier_eV": 1.18, "hole_barrier_eV": 4.45, "work_of_separation_J_per_m2": 1.9, "shortest_distance_across_A": 2.23, "interface_dipole_eV": 0.44}, "standard_errors": {}, "definitions": {"electron_barrier_eV": "The substrate's conduction edge less the Fermi level.", "hole_barrier_eV": "The Fermi level less the substrate's valence edge.", "work_of_separation_J_per_m2": "The energy to part the interface into two relaxed slabs, with the film still strained.", "shortest_distance_across_A": "The shortest distance between an atom of the substrate and one of the film.", "interface_dipole_eV": "How far joining raises the film's levels against the substrate's, from where a common vacuum level puts them."}, "search": ["the learned potential PET-MAD, with D3's dispersion, relaxed 96 placings of 6 pairs of endings, and has a work of separation of 1.95 J/m² for this one", "CaZrO₃ ends, before relaxing and in one cell of its face, in O₂, Zr₂ at 0.5 Å, O₂ at 0.9 Å, Ca₂O₂ at 2.5 Å", "Y₂C₃ ends, before relaxing and in one cell of its face, in Y₂C, Y₂C at 1.3 Å, C₄ at 1.7 Å, Y₂C at 2.1 Å"], "other_endings": ["in the same DFT with Y₂C₃ ending in C₂, Y₂C at 0.4 Å, Y₂C at 1.7 Å, C₄ at 2.1 Å, which ranks 0.36 J/m² behind: electron barrier 1.14 eV, hole barrier 4.49 eV, dipole +0.89 eV and work of separation 1.55 J/m², with a bare work function of 3.43 eV for Y₂C₃ and C–Zr nearest across (its joined cell's furthest atom, of O, moved 0.96 Å; less sure, for the start of a reaction or of mixing)", "in the same DFT with Y₂C₃ ending in C₄, Y₂C at 0.4 Å, Y₂C at 1.7 Å, C₄ at 2.1 Å, which ranks 0.41 J/m² behind: electron barrier 1.18 eV, hole barrier 4.45 eV, dipole +1.31 eV and work of separation 1.46 J/m², with a bare work function of 3.89 eV for Y₂C₃ and Y–O nearest across (its joined cell's furthest atom, of C, moved 0.89 Å; less sure, for a slab that may have changed form)"], "bonding": "shortest distance across 2.23 Å (C–Zr, the film's atom first); contacts within 1.17 times their covalent radii and 0.7 Å of both atoms' shortest: C–Zr 3.1 per nm² at 2.23–2.24 Å, Y–O 12.5 per nm² at 2.26–2.59 Å, Y–Zr 3.1 per nm² at 2.85–4.03 Å", "structure": {"cell_A": [[5.572, 5.766, 0.0], [-5.572, 5.766, 0.0], [0.0, 0.0, 46.08]], "symbols": "Ca Ca O O O O Zr Zr O O Ca Ca O O O O Zr Zr O O Ca Ca O O O O Zr Zr O O Ca Ca O O O O Zr Zr O O Ca Ca O O O O Zr Zr O O Ca Ca O O O O Zr Zr O O Ca Ca O O O O Zr Zr O O Ca Ca O O O O Zr Zr O O Ca Ca O O O O Zr Zr O O Ca Ca O O O O Zr Zr O O C C C C C Y Y Y Y C C C C C C Y Y Y Y C C C C C C Y Y Y Y C C C C C C Y Y Y Y C C C C C C Y Y Y Y C C C C C C Y Y Y Y C", "substrate_atoms": 100, "positions_from_the_learned_potential_A": [[-2.64, 6.11, 7.27], [-0.14, 3.23, 7.27], [-2.25, 8.35, 7.09], [5.04, 5.46, 7.09], [1.05, 1.76, 8.61], [1.74, 4.64, 8.61], [-5.55, 5.78, 9.03], [2.77, 2.89, 9.03], [-1.03, 9.71, 9.45], [-1.75, 6.83, 9.45], [2.84, 5.46, 11.07], [-0.06, 8.34, 11.07], [2.19, 3.13, 11.07], [-4.98, 6.01, 11.07], [-1.69, 6.92, 12.6], [-1.1, 9.8, 12.6], [2.79, 2.88, 13.05], [0.0, 0.0, 13.05], [1.69, 4.61, 13.51], [1.1, 1.73, 13.51], [-2.86, 6.07, 15.05], [0.08, 3.18, 15.05], [-2.19, 8.41, 15.05], [4.97, 5.53, 15.05], [1.1, 1.73, 16.6], [1.69, 4.61, 16.6], [0.0, 0.0, 17.05], [2.79, 2.88, 17.05], [-1.1, 9.8, 17.51], [-1.69, 6.92, 17.51], [2.86, 5.46, 19.05], [-0.08, 8.35, 19.05], [2.19, 3.12, 19.05], [-4.97, 6.0, 19.05], [-1.7, 6.91, 20.64], [-1.09, 9.77, 20.6], [2.76, 2.89, 21.04], [0.01, 11.52, 21.01], [1.67, 4.6, 21.54], [1.08, 1.72, 21.53], [-2.83, 6.1, 22.98], [0.11, 3.26, 23.09], [-2.24, 8.41, 23.05], [4.91, 5.39, 22.99], [0.99, 1.63, 24.58], [1.62, 4.7, 24.64], [0.04, 11.24, 24.85], [2.69, 2.87, 25.08], [-1.23, 9.86, 25.56], [-1.88, 6.89, 25.5], [2.93, 6.11, 7.27], [-0.14, 8.99, 7.27], [-2.25, 2.58, 7.09], [-0.53, 5.46, 7.09], [1.05, 7.53, 8.61], [-3.83, 4.64, 8.61], [0.02, 5.78, 9.03], [2.77, 8.66, 9.03], [-1.03, 3.95, 9.45], [3.82, 6.83, 9.45], [-2.73, 5.46, 11.07], [-0.06, 2.58, 11.07], [2.19, 8.9, 11.07], [0.6, 6.01, 11.07], [3.88, 6.92, 12.6], [-1.1, 4.03, 12.6], [2.79, 8.65, 13.05], [0.0, 5.77, 13.05], [-3.88, 4.61, 13.51], [1.1, 7.5, 13.51], [2.71, 6.07, 15.05], [0.08, 8.95, 15.05], [-2.19, 2.64, 15.05], [-0.6, 5.53, 15.05], [1.1, 7.5, 16.6], [-3.88, 4.61, 16.6], [0.0, 5.77, 17.05], [2.79, 8.65, 17.05], [-1.1, 4.03, 17.51], [3.88, 6.92, 17.51], [-2.71, 5.46, 19.05], [-0.08, 2.58, 19.05], [2.19, 8.89, 19.05], [0.6, 6.0, 19.05], [3.89, 6.91, 20.61], [-1.08, 4.02, 20.61], [-2.77, 2.88, 21.03], [-0.0, 5.75, 21.04], [-3.86, 4.61, 21.45], [1.14, 7.47, 21.48], [2.67, 6.09, 23.07], [0.03, 8.81, 22.91], [-2.12, 2.68, 23.09], [-0.61, 5.58, 23.07], [1.2, 7.48, 24.5], [-3.89, 4.48, 24.34], [-0.09, 5.97, 25.14], [-2.75, 2.97, 25.02], [-0.99, 3.95, 25.67], [3.9, 6.84, 25.3], [-1.88, 8.78, 38.61], [-1.33, 3.67, 38.65], [-2.93, 8.2, 38.99], [-0.27, 4.28, 38.97], [3.96, 6.23, 38.53], [1.99, 4.82, 38.34], [0.38, 1.88, 38.43], [-0.26, 9.94, 37.2], [2.61, 8.32, 37.21], [4.03, 6.31, 37.23], [0.94, 6.54, 36.53], [-4.14, 6.0, 36.62], [0.21, 7.59, 36.83], [-3.48, 4.92, 36.95], [1.27, 3.43, 36.43], [-0.79, 4.79, 36.34], [-2.46, 7.67, 36.32], [-0.24, 1.28, 35.13], [2.52, 5.37, 35.07], [1.13, 3.33, 35.08], [-1.87, 3.14, 35.04], [-1.47, 9.32, 34.4], [2.92, 7.9, 34.63], [-0.58, 10.23, 34.77], [-1.68, 6.21, 34.32], [-3.63, 4.74, 34.25], [0.31, 7.64, 34.2], [-0.26, 4.15, 33.07], [-3.1, 8.16, 33.08], [-1.72, 6.12, 32.97], [-4.77, 6.36, 32.81], [1.37, 5.95, 32.87], [-0.02, 1.6, 32.54], [2.22, 5.0, 32.51], [1.11, 9.05, 32.18], [-0.85, 10.5, 32.1], [3.03, 7.55, 32.11], [-0.28, 6.98, 30.88], [-3.01, 5.29, 31.06], [1.03, 9.12, 30.83], [-1.9, 8.65, 30.02], [-1.52, 3.51, 30.22], [-2.77, 7.72, 30.44], [-0.54, 4.36, 30.61], [3.96, 6.1, 30.06], [2.0, 4.64, 30.04], [0.23, 1.88, 30.1], [-0.28, 9.98, 28.87], [2.4, 8.14, 28.92], [3.79, 6.12, 28.69], [0.32, 6.68, 28.6], [-4.31, 5.66, 27.3], [0.44, 6.48, 27.28], [-3.53, 4.67, 27.71], [1.14, 3.2, 28.25], [-0.88, 4.52, 28.06], [-2.37, 7.17, 27.91], [-0.03, 1.87, 26.72], [2.72, 5.53, 26.67], [1.96, 3.25, 27.16]], "relaxed_positions_A": [[-2.64, 6.11, 7.27], [-0.14, 3.23, 7.27], [-2.25, 8.35, 7.09], [5.04, 5.46, 7.09], [1.05, 1.76, 8.61], [1.74, 4.64, 8.61], [-5.55, 5.78, 9.03], [2.77, 2.89, 9.03], [-1.03, 9.71, 9.45], [-1.75, 6.83, 9.45], [2.84, 5.46, 11.07], [-0.06, 8.34, 11.07], [2.19, 3.13, 11.07], [-4.98, 6.01, 11.07], [-1.69, 6.92, 12.6], [-1.1, 9.8, 12.6], [2.79, 2.88, 13.05], [0.0, 0.0, 13.05], [1.69, 4.61, 13.51], [1.1, 1.73, 13.51], [-2.86, 6.07, 15.05], [0.08, 3.18, 15.05], [-2.19, 8.41, 15.05], [4.97, 5.53, 15.05], [1.1, 1.73, 16.6], [1.69, 4.61, 16.6], [0.0, 0.0, 17.05], [2.79, 2.88, 17.05], [-1.1, 9.8, 17.51], [-1.69, 6.92, 17.51], [2.86, 5.46, 19.05], [-0.08, 8.35, 19.05], [2.19, 3.12, 19.05], [-4.97, 6.0, 19.05], [-1.69, 6.92, 20.61], [-1.1, 9.78, 20.57], [2.76, 2.89, 21.05], [0.01, 11.52, 21.03], [1.67, 4.61, 21.53], [1.07, 1.72, 21.53], [-2.84, 6.09, 23.05], [0.13, 3.27, 23.11], [-2.25, 8.43, 23.04], [4.89, 5.38, 22.99], [0.98, 1.63, 24.61], [1.62, 4.67, 24.66], [-0.01, 11.26, 24.86], [2.69, 2.86, 25.06], [-1.2, 9.83, 25.62], [-1.91, 6.89, 25.43], [2.93, 6.11, 7.27], [-0.14, 8.99, 7.27], [-2.25, 2.58, 7.09], [-0.53, 5.46, 7.09], [1.05, 7.53, 8.61], [-3.83, 4.64, 8.61], [0.02, 5.78, 9.03], [2.77, 8.66, 9.03], [-1.03, 3.95, 9.45], [3.82, 6.83, 9.45], [-2.73, 5.46, 11.07], [-0.06, 2.58, 11.07], [2.19, 8.9, 11.07], [0.6, 6.01, 11.07], [3.88, 6.92, 12.6], [-1.1, 4.03, 12.6], [2.79, 8.65, 13.05], [0.0, 5.77, 13.05], [-3.88, 4.61, 13.51], [1.1, 7.5, 13.51], [2.71, 6.07, 15.05], [0.08, 8.95, 15.05], [-2.19, 2.64, 15.05], [-0.6, 5.53, 15.05], [1.1, 7.5, 16.6], [-3.88, 4.61, 16.6], [0.0, 5.77, 17.05], [2.79, 8.65, 17.05], [-1.1, 4.03, 17.51], [3.88, 6.92, 17.51], [-2.71, 5.46, 19.05], [-0.08, 2.58, 19.05], [2.19, 8.89, 19.05], [0.6, 6.0, 19.05], [3.9, 6.93, 20.57], [-1.09, 4.04, 20.58], [-2.76, 2.88, 21.05], [-0.01, 5.76, 21.06], [-3.87, 4.61, 21.48], [1.15, 7.47, 21.48], [2.64, 6.08, 23.09], [0.04, 8.79, 22.96], [-2.1, 2.67, 23.08], [-0.61, 5.59, 23.07], [1.19, 7.46, 24.51], [-3.92, 4.46, 24.39], [-0.1, 5.95, 25.19], [-2.74, 2.93, 25.02], [-1.02, 3.95, 25.69], [3.87, 6.8, 25.34], [-1.85, 8.82, 38.64], [-1.3, 3.71, 38.68], [-2.89, 8.24, 39.02], [-0.24, 4.32, 39.0], [3.99, 6.26, 38.56], [2.02, 4.86, 38.37], [0.41, 1.91, 38.46], [-0.23, 9.98, 37.23], [2.64, 8.36, 37.24], [4.06, 6.34, 37.26], [0.97, 6.58, 36.57], [-4.11, 6.04, 36.65], [0.24, 7.63, 36.87], [-3.45, 4.95, 36.99], [1.3, 3.47, 36.46], [-0.76, 4.82, 36.37], [-2.43, 7.71, 36.35], [-0.21, 1.32, 35.16], [2.55, 5.41, 35.1], [1.16, 3.36, 35.11], [-1.84, 3.18, 35.07], [-1.44, 9.36, 34.43], [2.95, 7.94, 34.67], [-0.54, 10.27, 34.8], [-1.65, 6.25, 34.35], [-3.6, 4.78, 34.28], [0.34, 7.67, 34.23], [-0.23, 4.18, 33.1], [-3.07, 8.19, 33.11], [-1.69, 6.16, 33.0], [-4.74, 6.39, 32.84], [1.4, 5.99, 32.9], [0.01, 1.64, 32.57], [2.25, 5.03, 32.54], [1.16, 9.08, 32.25], [-0.79, 10.54, 32.16], [3.07, 7.6, 32.17], [-0.28, 7.04, 30.92], [-3.01, 5.29, 31.0], [1.05, 9.15, 30.89], [-1.86, 8.72, 30.03], [-1.44, 3.55, 30.35], [-2.78, 7.84, 30.46], [-0.45, 4.41, 30.63], [4.0, 6.13, 30.09], [2.04, 4.7, 30.12], [0.29, 1.89, 30.15], [-0.23, 10.05, 28.92], [2.44, 8.13, 28.99], [3.86, 6.19, 28.7], [0.36, 6.73, 28.65], [-4.23, 5.77, 27.5], [0.35, 6.48, 27.32], [-3.43, 4.85, 28.04], [1.16, 3.33, 28.21], [-0.9, 4.53, 28.06], [-2.2, 7.26, 27.89], [-0.06, 1.82, 26.8], [2.68, 5.49, 26.74], [1.92, 3.21, 27.12]], "largest_force_eV_per_A": 0.058}, "notes_on_the_results": {"warnings": ["The joined cell has rearranged, moving an atom of C in Y₂C₃ by 1.4 Å, and another search could end elsewhere."]}, "run_times": ["structure search with the learned potential PET-MAD and D3 (160 atoms): 744 s on 16 vCPUs (AMD EPYC).", "r²SCAN+rVV10 potentials and edges of a bulk crystal in our DFT code (20 atoms): 6 s on 16 vCPUs (AMD EPYC).", "HSE06 band edges of a bulk crystal in our DFT code (20 atoms): 22 s on 60 vCPUs (AMD EPYC).", "r²SCAN+rVV10 relaxation of a slab in our DFT code, 5 runs (60 to 160 atoms): 42 to 259 s each on 16 vCPUs (AMD EPYC, Intel Xeon).", "r²SCAN+rVV10 single point of a slab in our DFT code, 7 runs (60 to 160 atoms): 41 to 323 s each on 16 vCPUs (AMD EPYC).", "r²SCAN+rVV10 relaxation of a slab in our DFT code, 2 runs (160 atoms): 743 to 1,095 s each on 16 vCPUs (AMD EPYC)."]}